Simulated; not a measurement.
{"material": "Fm-3m AgCl(110) on Ia-3 Y₂O₃(110)", "family": "junctions of semiconductors and insulators", "design": {"substrate": "Y2O3", "film": "AgCl", "fit": 1}, "method": "One abrupt interface between two stoichiometric slabs in vacuum, at 0 K, with the film strained to the substrate. Indices are on the axes of each space group's standard setting. Each crystal was relaxed beforehand in r²SCAN+rVV10 in VASP. The learned potential PET-MAD ranked its faces and endings, and with D3 chose the arrangement, and but for magnetic metals and some other magnets set the film's thinning and inner displacements and each slab's far face, which DFT holds as they are. r²SCAN+rVV10 in our DFT code (PAW, 480 eV, dipole correction) relaxed up to 6 Å on each side of the interface, and the same atoms of each slab alone, for up to three pairs of endings. The values are those of the pair with the highest work of separation less the cost of its two cuts, which is the potential's less what the bare slabs gain in DFT. Band edges are those of the unstrained bulk crystals in HSE06, plus any spin–orbit shift from r²SCAN in VASP, lined up by the atoms' potentials in each slab's middle, and followed to the interface along any field there.", "check_against_measurements": {"summary": "The valence offsets were compared with published measurements on 103 pairs, whatever face was measured, and the conduction offsets on 40, many of them derived from measured gaps. They were 0.91 and 0.93 eV off (root mean square). Half of the valence offsets were within 0.38 eV, but 19 missed by over 1 eV, and the worst by 3.9 eV. Sorted afterwards, those with a face that is said to be made neutral by a partly filled plane, or with a warning of a field, did no better than predicting no change, and those with a gap of over 6 eV were about 1.2 eV off. The work and the dipole are unchecked. About a fifth of the library was added after this comparison: most of its magnets, ordered alloys and semimetals, every crystal of over 24 atoms, and those with Pr, Nd or a noble gas.", "properties": {"valence offset": {"bar": "missed, with a mean error in a change of 0.92 eV, against a bar of 0.35 and 1.76 for predicting no change", "least_change_taken_as_resolved": "0.95 eV"}, "conduction offset": {"bar": "missed, with a mean error in a change of 0.70 eV, against a bar of 0.35 and 1.42 for predicting no change", "least_change_taken_as_resolved": "0.95 eV"}}}, "known_limit": "Our DFT code often warns that a k-mesh, which is shifted off Γ, lacks the crystal's symmetry. For 107 bulk crystals with that warning, the HSE06 gaps were within 0.1 eV of VASP's. Its effect on the slabs is untested.", "warnings": ["Only those faces of Y₂O₃ that have small cells were tried, so it may have one of lower energy.", "Nothing tests how far the two crystals would react in time, or whether this interface could be grown. Other faces, endings or oxygen contents can give very different values."], "caution": "Some of these results are doubtful; see the notes after them.", "substrate": {"formula": "Y2O3", "space_group": "Ia-3", "lattice_lengths_A": [10.585, 10.585, 10.585], "face": "(110)", "cells_in_the_ending": 1, "outer_planes_before_relaxing": "Y₃O₃, YO₃ at 0.4 Å, YO₃ at 1.9 Å, Y₃O₂ at 2.2 Å", "on_the_relaxed_bare_face": "each element's outermost atom lies at a depth of 0.0 Å for O and 0.1 Å for Y", "hse06_gap_eV": 5.68, "r2scan_rvv10_gap_without_spin_orbit_coupling_eV": 4.61, "spin_orbit_coupling_included": true, "bare_ionisation_energy_eV": 5.92, "bare_electron_affinity_eV": 0.24}, "film": {"formula": "AgCl", "space_group": "Fm-3m", "lattice_lengths_A": [5.502, 5.502, 5.502], "face": "(110)", "cells_in_the_ending": 1, "outer_planes_before_relaxing": "AgCl, AgCl at 1.9 Å", "on_the_relaxed_bare_face": "each element's outermost atom lies at a depth of 0.0 Å for Cl and 0.5 Å for Ag", "note": "The lattice lengths are the unstrained crystal's, and the bare levels the strained film's.", "hse06_gap_eV": 2.36, "r2scan_rvv10_gap_without_spin_orbit_coupling_eV": 1.42, "spin_orbit_coupling_included": true, "bare_ionisation_energy_eV": 6.87, "bare_electron_affinity_eV": 4.51}, "fit": "4 cells of AgCl(110) on 1 of Y₂O₃(110), with [1-11] along [1-1-1], in 79.2 Å² and 196 atoms; the film is strained by −3.8% and −3.8% in the plane and +5.7% along its normal", "values": {"valence_offset_eV": 1.52, "conduction_offset_eV": -1.8, "work_of_separation_J_per_m2": 1.31, "shortest_distance_across_A": 2.18, "interface_dipole_eV": 2.47, "alignment": "straddling (type I), with the lower conduction edge in AgCl and the higher valence edge in AgCl"}, "standard_errors": {}, "definitions": {"valence_offset_eV": "The film's valence edge less the substrate's.", "conduction_offset_eV": "The film's conduction edge less the substrate's.", "work_of_separation_J_per_m2": "The energy to part the interface into two relaxed slabs, with the film still strained.", "shortest_distance_across_A": "The shortest distance between an atom of the substrate and one of the film.", "interface_dipole_eV": "How far joining raises the film's levels against the substrate's, from where a common vacuum level puts them."}, "search": ["the learned potential PET-MAD, with D3's dispersion, relaxed 32 placings of 2 pairs of endings, and has a work of separation of 1.34 J/m² for this one", "Y₂O₃ ends, before relaxing and in one cell of its face, in Y₃O₃, YO₃ at 0.4 Å, YO₃ at 1.9 Å, Y₃O₂ at 2.2 Å", "AgCl ends, before relaxing and in one cell of its face, in AgCl, AgCl at 1.9 Å"], "other_endings": ["in the same DFT with Y₂O₃ ending in YO₃, Y₃O₂ at 0.4 Å, O at 0.6 Å, Y₃O₃ at 2.1 Å, which ranks 0.08 J/m² behind: valence offset +1.55 eV, conduction offset −1.77 eV, dipole +2.32 eV and work of separation 1.23 J/m², with a bare ionisation energy of 6.10 eV for Y₂O₃ and Ag–O nearest across (its joined cell's furthest atom, of Ag, moved 1.80 Å; less sure, for a rearranged joined cell)"], "bonding": "shortest distance across 2.18 Å (Ag–O, the film's atom first); contacts within 1.17 times their covalent radii and 0.7 Å of both atoms' shortest: Ag–O 6.3 per nm² at 2.18–2.37 Å, Cl–Y 5.0 per nm² at 2.63–2.75 Å", "structure": {"cell_A": [[9.167, 0.0, 0.0], [-3.056, 8.643, 0.0], [0.0, 0.0, 56.0]], "symbols": "O Y O O Y Y O O Y O Y O O O Y Y O O O Y O Y O O Y Y O O Y O Y O O O Y Y O O O Y O Y O O Y Y O O Y O Y O O O Y Y O O O Y O Y O O Y Y O O Y O Y O O O Y Y O O O Y O Y O O Y Y O O Y O Y O O O Y Y O O O Y Ag Cl Ag Cl Ag Cl Ag Cl Ag Cl Ag Cl Ag Cl Ag Cl Ag Cl Ag Cl Ag Cl Ag Cl Ag Cl Ag Cl Ag Cl Ag Cl Ag Cl Ag Cl Ag Cl Ag Cl Ag Cl Ag Cl Ag Cl Ag Cl Ag Cl Ag Cl Ag Cl Ag Cl Ag Cl Ag Cl Ag Cl Ag Cl Ag Cl Ag Cl Ag Cl Ag Cl Ag Cl Ag Cl Ag Cl Ag Cl Ag Cl Ag Cl Ag Cl Ag Cl Ag Cl Ag Cl Ag Cl Ag Cl", "substrate_atoms": 100, "positions_from_the_learned_potential_A": [[0.86, 4.26, 6.87], [4.31, 0.22, 7.06], [3.83, 2.34, 6.93], [6.65, 5.92, 7.09], [1.54, 2.23, 7.24], [4.61, 6.53, 7.26], [2.45, 6.98, 7.13], [-0.66, 1.96, 7.44], [-1.24, 4.17, 7.41], [2.27, 0.02, 7.48], [1.72, 5.35, 8.58], [5.25, 7.83, 8.81], [5.25, 0.82, 8.88], [4.04, 5.23, 8.86], [4.41, 3.0, 8.97], [-1.72, 7.27, 8.89], [6.6, 3.38, 9.11], [2.09, 3.11, 9.16], [-0.47, 5.4, 9.11], [7.48, 1.26, 9.22], [-0.73, 8.54, 10.53], [4.38, 6.63, 10.65], [2.06, 6.44, 10.6], [-0.46, 2.31, 10.79], [-1.51, 4.33, 10.86], [4.58, 0.0, 10.88], [6.59, 6.34, 10.93], [4.05, 2.21, 11.1], [1.74, 2.03, 11.1], [6.85, 0.08, 11.19], [-1.33, 7.42, 12.49], [6.58, 3.24, 12.56], [4.05, 5.59, 12.57], [-0.47, 5.26, 12.65], [1.73, 5.68, 12.73], [7.84, 1.36, 12.73], [2.06, 3.47, 12.81], [0.86, 7.84, 12.88], [0.86, 0.81, 12.89], [4.38, 3.38, 12.97], [3.92, 8.64, 14.28], [7.44, 4.46, 14.36], [-2.33, 6.71, 14.36], [3.78, 1.84, 14.52], [4.58, 6.48, 14.6], [1.53, 2.16, 14.6], [-0.73, 2.48, 14.68], [2.33, 6.25, 14.84], [1.73, 8.5, 14.84], [5.25, 4.33, 14.92], [7.84, 0.94, 16.23], [2.19, 3.52, 16.31], [-0.86, 5.12, 16.32], [0.99, 0.85, 16.39], [-1.73, 7.28, 16.47], [4.38, 2.96, 16.47], [0.47, 7.7, 16.55], [5.12, 7.38, 16.63], [5.64, 1.08, 16.63], [1.33, 5.54, 16.71], [5.38, 4.23, 18.02], [1.33, 2.3, 18.1], [8.17, 2.12, 18.1], [2.58, 6.62, 18.26], [4.58, 0.0, 18.34], [-1.53, 4.32, 18.34], [3.53, 2.02, 18.42], [-2.06, 6.52, 18.58], [4.78, 6.34, 18.59], [0.73, 4.41, 18.66], [4.78, 3.1, 19.99], [0.47, 7.56, 20.06], [1.0, 1.26, 20.06], [5.63, 0.93, 20.16], [7.83, 1.36, 20.2], [1.72, 5.68, 20.22], [5.11, 7.79, 20.28], [6.98, 3.52, 20.37], [3.9, 5.13, 20.37], [-1.74, 7.71, 20.42], [0.88, 4.3, 21.79], [4.39, 0.12, 21.87], [3.79, 2.36, 21.87], [6.82, 6.18, 21.98], [1.53, 2.16, 22.1], [4.55, 6.48, 22.11], [2.31, 6.79, 22.19], [8.45, 1.9, 22.31], [-1.35, 4.2, 22.34], [-0.86, 8.64, 22.43], [1.7, 5.21, 23.71], [5.29, 7.86, 23.78], [5.26, 0.78, 23.86], [3.99, 5.07, 23.69], [4.37, 2.95, 23.97], [-1.74, 7.3, 23.85], [6.57, 3.28, 23.87], [2.06, 3.03, 24.09], [-0.48, 5.54, 24.03], [7.38, 1.19, 24.06], [0.26, 6.72, 48.83], [-1.26, 4.56, 49.13], [0.28, 3.48, 47.1], [1.8, 5.65, 46.87], [0.26, 6.72, 44.82], [-1.26, 4.56, 44.91], [0.26, 3.48, 42.8], [1.79, 5.64, 42.8], [0.26, 6.72, 40.75], [-1.26, 4.56, 40.75], [0.26, 3.48, 38.69], [1.79, 5.64, 38.69], [0.26, 6.72, 36.64], [-1.26, 4.56, 36.64], [0.26, 3.48, 34.58], [1.79, 5.64, 34.58], [0.26, 6.72, 32.52], [-1.26, 4.56, 32.52], [0.05, 3.57, 30.43], [1.78, 5.7, 30.48], [0.12, 6.93, 28.32], [-1.25, 4.76, 28.23], [1.63, 2.74, 26.19], [1.95, 5.92, 26.38], [3.31, 4.56, 48.83], [1.8, 2.4, 49.13], [3.33, 1.32, 47.1], [4.85, 3.49, 46.87], [3.32, 4.56, 44.82], [1.8, 2.4, 44.91], [3.32, 1.32, 42.8], [4.85, 3.48, 42.8], [3.32, 4.56, 40.75], [1.79, 2.4, 40.75], [3.32, 1.32, 38.69], [4.85, 3.48, 38.69], [3.32, 4.56, 36.64], [1.79, 2.4, 36.64], [3.32, 1.32, 34.58], [4.85, 3.48, 34.58], [3.32, 4.56, 32.52], [1.79, 2.4, 32.52], [3.41, 1.28, 30.48], [4.92, 3.55, 30.5], [3.45, 4.9, 28.55], [1.83, 2.6, 28.68], [1.81, 8.56, 25.85], [4.74, 3.34, 26.68], [0.26, 0.24, 48.83], [4.85, 6.72, 49.13], [6.39, 5.64, 47.1], [-1.26, 7.81, 46.87], [0.26, 0.23, 44.82], [4.85, 6.72, 44.91], [6.37, 5.64, 42.8], [-1.26, 7.8, 42.8], [0.26, 0.24, 40.75], [4.85, 6.72, 40.75], [6.37, 5.64, 38.69], [-1.26, 7.8, 38.69], [0.26, 0.24, 36.64], [4.85, 6.72, 36.64], [6.37, 5.64, 34.58], [-1.26, 7.8, 34.58], [0.26, 0.24, 32.52], [4.85, 6.72, 32.52], [6.14, 5.8, 30.19], [-1.3, 7.73, 30.55], [0.62, 0.26, 28.4], [5.14, 6.92, 27.82], [7.51, 4.47, 25.74], [-0.91, 8.44, 26.14], [6.37, 2.4, 48.83], [4.85, 0.23, 49.13], [3.33, 7.8, 47.1], [7.91, 1.33, 46.87], [6.37, 2.4, 44.82], [4.85, 0.24, 44.91], [3.32, 7.8, 42.8], [7.9, 1.32, 42.8], [6.37, 2.4, 40.75], [4.85, 0.24, 40.75], [3.32, 7.8, 38.69], [7.9, 1.32, 38.69], [6.37, 2.4, 36.64], [4.85, 0.24, 36.64], [3.32, 7.8, 34.58], [7.9, 1.32, 34.58], [6.37, 2.4, 32.52], [4.85, 0.24, 32.52], [3.63, 7.51, 30.15], [7.92, 1.2, 30.44], [6.48, 2.43, 28.53], [4.96, 0.19, 28.47], [4.74, 6.18, 25.49], [8.18, 1.66, 26.53]], "relaxed_positions_A": [[0.86, 4.26, 6.87], [4.31, 0.22, 7.06], [3.83, 2.34, 6.93], [6.65, 5.92, 7.09], [1.54, 2.23, 7.24], [4.61, 6.53, 7.26], [2.45, 6.98, 7.13], [-0.66, 1.96, 7.44], [-1.24, 4.17, 7.41], [2.27, 0.02, 7.48], [1.72, 5.35, 8.58], [5.25, 7.83, 8.81], [5.25, 0.82, 8.88], [4.04, 5.23, 8.86], [4.41, 3.0, 8.97], [-1.72, 7.27, 8.89], [6.6, 3.38, 9.11], [2.09, 3.11, 9.16], [-0.47, 5.4, 9.11], [7.48, 1.26, 9.22], [-0.73, 8.54, 10.53], [4.38, 6.63, 10.65], [2.06, 6.44, 10.6], [-0.46, 2.31, 10.79], [-1.51, 4.33, 10.86], [4.58, 0.0, 10.88], [6.59, 6.34, 10.93], [4.05, 2.21, 11.1], [1.74, 2.03, 11.1], [6.85, 0.08, 11.19], [-1.33, 7.42, 12.49], [6.58, 3.24, 12.56], [4.05, 5.59, 12.57], [-0.47, 5.26, 12.65], [1.73, 5.68, 12.73], [7.84, 1.36, 12.73], [2.06, 3.47, 12.81], [0.86, 7.84, 12.88], [0.86, 0.81, 12.89], [4.38, 3.38, 12.97], [3.92, 8.64, 14.28], [7.44, 4.46, 14.36], [-2.33, 6.71, 14.36], [3.78, 1.84, 14.52], [4.58, 6.48, 14.6], [1.53, 2.16, 14.6], [-0.73, 2.48, 14.68], [2.33, 6.25, 14.84], [1.73, 8.5, 14.84], [5.25, 4.33, 14.92], [7.84, 0.94, 16.23], [2.19, 3.52, 16.31], [-0.86, 5.12, 16.32], [0.99, 0.85, 16.39], [-1.73, 7.28, 16.47], [4.38, 2.96, 16.47], [0.47, 7.7, 16.55], [5.12, 7.38, 16.63], [5.64, 1.08, 16.63], [1.33, 5.54, 16.71], [5.38, 4.23, 18.02], [1.33, 2.3, 18.1], [8.17, 2.12, 18.1], [2.58, 6.62, 18.26], [4.58, 0.0, 18.34], [-1.53, 4.32, 18.34], [3.53, 2.02, 18.42], [-2.06, 6.52, 18.58], [4.78, 6.34, 18.59], [0.73, 4.41, 18.66], [4.78, 3.1, 19.99], [0.47, 7.57, 20.06], [1.0, 1.26, 20.06], [5.64, 0.93, 20.15], [7.84, 1.36, 20.2], [1.73, 5.68, 20.22], [5.11, 7.8, 20.27], [6.98, 3.52, 20.36], [3.91, 5.13, 20.37], [-1.74, 7.71, 20.43], [0.89, 4.3, 21.78], [4.38, 0.12, 21.86], [3.79, 2.35, 21.86], [6.82, 6.18, 21.98], [1.54, 2.16, 22.1], [4.55, 6.49, 22.11], [2.31, 6.8, 22.18], [8.45, 1.91, 22.31], [-1.34, 4.2, 22.34], [-0.86, 8.63, 22.43], [1.71, 5.21, 23.7], [5.29, 7.86, 23.77], [5.26, 0.77, 23.85], [3.99, 5.07, 23.68], [4.37, 2.95, 23.96], [-1.74, 7.29, 23.86], [6.57, 3.29, 23.87], [2.06, 3.03, 24.08], [-0.48, 5.53, 24.02], [7.38, 1.18, 24.07], [0.26, 6.71, 48.79], [-1.25, 4.55, 49.1], [0.28, 3.48, 47.07], [1.8, 5.64, 46.83], [0.27, 6.71, 44.78], [-1.26, 4.55, 44.87], [0.27, 3.47, 42.77], [1.8, 5.63, 42.77], [0.27, 6.71, 40.71], [-1.26, 4.55, 40.71], [0.27, 3.47, 38.66], [1.8, 5.63, 38.66], [0.27, 6.71, 36.6], [-1.26, 4.55, 36.6], [0.27, 3.47, 34.55], [1.8, 5.63, 34.55], [0.27, 6.71, 32.49], [-1.26, 4.55, 32.49], [0.07, 3.59, 30.43], [1.79, 5.7, 30.44], [0.16, 6.89, 28.31], [-1.26, 4.76, 28.2], [1.62, 2.75, 26.2], [1.93, 5.92, 26.36], [3.32, 4.55, 48.79], [1.8, 2.39, 49.1], [3.34, 1.31, 47.07], [4.86, 3.48, 46.83], [3.32, 4.55, 44.78], [1.8, 2.39, 44.87], [3.32, 1.31, 42.77], [4.85, 3.47, 42.77], [3.32, 4.55, 40.71], [1.8, 2.39, 40.71], [3.32, 1.31, 38.66], [4.85, 3.47, 38.66], [3.32, 4.55, 36.6], [1.8, 2.39, 36.6], [3.32, 1.31, 34.55], [4.85, 3.47, 34.55], [3.32, 4.55, 32.49], [1.8, 2.39, 32.49], [3.42, 1.3, 30.48], [4.92, 3.56, 30.46], [3.43, 4.87, 28.51], [1.82, 2.58, 28.69], [1.83, 8.6, 25.88], [4.7, 3.29, 26.67], [0.26, 0.23, 48.79], [4.86, 6.71, 49.1], [6.39, 5.64, 47.07], [-1.25, 7.8, 46.83], [0.27, 0.23, 44.78], [4.86, 6.71, 44.87], [6.38, 5.63, 42.77], [-1.26, 7.8, 42.77], [0.27, 0.23, 40.71], [4.85, 6.71, 40.71], [6.38, 5.63, 38.66], [-1.26, 7.8, 38.66], [0.27, 0.23, 36.6], [4.85, 6.71, 36.6], [6.38, 5.63, 34.55], [-1.26, 7.8, 34.55], [0.27, 0.23, 32.49], [4.85, 6.71, 32.49], [6.2, 5.78, 30.23], [-1.28, 7.75, 30.49], [0.58, 0.27, 28.39], [5.12, 6.9, 27.84], [7.45, 4.46, 25.73], [-0.9, 8.46, 26.13], [6.38, 2.39, 48.79], [4.86, 0.23, 49.1], [3.34, 7.8, 47.07], [7.91, 1.32, 46.83], [6.38, 2.39, 44.78], [4.86, 0.23, 44.87], [3.32, 7.8, 42.77], [7.91, 1.31, 42.77], [6.38, 2.39, 40.71], [4.85, 0.23, 40.71], [3.32, 7.8, 38.66], [7.91, 1.31, 38.66], [6.38, 2.39, 36.6], [4.85, 0.23, 36.6], [3.32, 7.8, 34.55], [7.91, 1.31, 34.55], [6.38, 2.39, 32.49], [4.85, 0.23, 32.49], [3.61, 7.57, 30.2], [7.92, 1.22, 30.42], [6.49, 2.44, 28.51], [4.97, 0.19, 28.45], [4.74, 6.16, 25.51], [8.2, 1.66, 26.52]], "largest_force_eV_per_A": 0.061}, "notes_on_the_results": {"warnings": ["The joined cell has rearranged, moving an atom of Ag in AgCl by 2.3 Å, and another search could end elsewhere."]}, "run_times": ["structure search with the learned potential PET-MAD and D3 (196 atoms): 340 s on 16 vCPUs (Intel Xeon).", "r²SCAN+rVV10 potentials and edges of a bulk crystal in our DFT code, 2 runs (2 to 40 atoms): 7 to 9 s each on 16 vCPUs (AMD EPYC, Intel Xeon).", "HSE06 band edges of a bulk crystal in our DFT code (40 atoms): 12 s on 60 vCPUs (AMD EPYC).", "HSE06 band edges of a bulk crystal in our DFT code (2 atoms): 9 s on 16 vCPUs (Intel Xeon).", "r²SCAN+rVV10 relaxation of a slab in our DFT code, 5 runs (96 to 196 atoms): 65 to 637 s each on 16 vCPUs (AMD EPYC, Intel Xeon).", "r²SCAN+rVV10 single point of a slab in our DFT code, 2 runs (196 atoms): 520 to 1,193 s each on 60 vCPUs (AMD EPYC, Intel Xeon).", "r²SCAN+rVV10 single point of a slab in our DFT code, 3 runs (96 to 100 atoms): 118 to 199 s each on 16 vCPUs (AMD EPYC)."]}